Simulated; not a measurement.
{"formula": "CeCm4O10", "space_group": "I4/mmm", "property": "magnetic ordering temperature, exchange couplings and magnons", "method": {"name": "r²SCAN linear response, with a classical Monte Carlo", "program": "The DFT code and UppASD 6.0.2", "known_error": "Our tests had too few crystals with such spins to give its error, but a weak ferromagnet's temperature can be over ten times too high."}, "notes": ["These values belong to the calculated collinear order, which may well not be the real one, and another order would have others.", "The spins are turned slightly, with all the electrons free to relax, and the energy is mapped on E = −Σ J e·e over pairs of unit vectors, so a positive J favours parallel spins.", "The response is on a k-mesh of 675 points, with 162 empty bands and a smearing of 0.1 eV.", "The Curie–Weiss temperature is much rougher than an ordering temperature, and can have the wrong sign where couplings compete.", "An element's sites are numbered as they come in the structure.", "The remaining notes are on the crystal's structure and ground state.", "Nearly all the compounds of Cm from which the hull is built are copies of like elements' compounds, so a missing competing phase is likelier than usual.", "r²SCAN leaves the 4f electron of trivalent Ce at the Fermi level, which can make an insulator a metal. A partly filled 4f shell has several states in r²SCAN, and a calculation can end in one that is up to 0.1 eV per atom above the lowest.", "A partly filled 5f shell has several states in r²SCAN, and a calculation can end in one that is up to 0.1 eV per atom above the lowest, with another gap and another ranking of the magnetic orders.", "The ground state's moments on curium are the spins alone, without the orbital moments that spin–orbit coupling brings. The real moments on curium, and their order, may be quite different, or they may vanish.", "r²SCAN can choose the wrong magnetic order in a metal."], "caution": "Some of these results are doubtful; see the notes after them.", "values": {"curie_temperature_K": null}, "structure": {"cell": {"a": 3.835, "c": 27.079}, "sites": [["Ce", "2a", 0, 0, 0], ["Cm", "4e", 0, 0, 0.2], ["Cm", "4e", 0, 0, 0.4004], ["O", "4d", 0, 0.5, 0.25], ["O", "8g", 0, 0.5, 0.0502], ["O", "8g", 0, 0.5, 0.1503]], "relaxed_in": "r²SCAN", "starting_structure": "a guess, made by putting other elements into another crystal's structure, with its cell estimated from like compounds, by learned potentials and a fit to DFT's volumes"}, "ground_state": {"method": "r²SCAN", "program": "dft", "energy_above_hull_meV_per_atom": 4, "magnetic_order": "ferromagnetic", "kind_of_order_is_decided_in_this_method": false}, "notes_on_the_results": {"notes": ["Because of the f moments of Cm, none of the figures below is given as a value.", "An oxide or a halide without a gap is often a false metal, whose couplings can be far from the real crystal's.", "In this calculation it is a metal. Its spins are Cm1 5.97 and Cm2 6.03 μB, with what they induce around them. The moments on O1 (0.19 μB) and O3 (0.20 μB) count as induced, and not as spins. Spin–orbit coupling is left out, and the functional describes the f moments of Cm badly, so what follows may be far from the truth.", "The chief couplings in meV, each with the first atom's number of such neighbours: Cm1–Cm1 +8.5 (8 at 3.83 Å), +2.2 (4 at 5.42 Å); Cm2–Cm2 +5.7 (4 at 3.84 Å), +2.3 (1 at 5.39 Å); Cm1–Cm2 +10.3 (4 at 3.84 Å), +2.1 (1 at 5.43 Å), +0.29 (12 at 6.65 Å). They are chosen by strength, number and nearness, and the strongest left out is Cm2–Cm2 +1.0 (4 at 5.42 Å).", "All of one atom's couplings add up to: Cm1 +129, Cm2 +80.3 meV. The model fades them out between 7 and 14 Å, and each sum is of the faded ones, though the chief couplings are given whole.", "In the model this order is stable against every small turn, so no spiral, canting or other order lies lower.", "In a classical Monte Carlo (UppASD) it orders at 323 K, against 428 K in mean field. The Curie–Weiss temperature is +404 K.", "Magnons, by UppASD's linear spin-wave theory without anisotropy: their band is 53 meV wide, and the stiffness D of ħω = Dq² is 93 meV Å², the geometric mean of three principal values that run from 64 to 110. That is an exchange stiffness A of 4.5 pJ/m. The higher magnons would be broadened by the electrons' spin flips.", "The remaining notes are on the crystal's structure and ground state.", "The magnetic order is undecided, since the lowest states are too close to rank with confidence.", "r²SCAN puts the filled 5f levels of curium too high and the empty ones too low, which can close a gap, and then makes its magnetic order unreliable. Such salts are usually insulators, so the real crystal may well have a gap."]}, "run_times": {"this_property": ["r²SCAN single point (15 atoms, 81 k-points, spin-polarised, light settings): 68 s on 4 vCPUs (Intel Xeon).", "r²SCAN single point with exchange couplings (15 atoms, 675 k-points, spin-polarised): 49 min on 32 vCPUs (Intel Xeon).", "UppASD, classical Heisenberg Monte Carlo temperature scan with the model's ground state and spin waves (4 spins and 506 couplings per cell, supercells of some thousands of spins): 35 s on 16 vCPUs (AMD EPYC).", "Together these used 27 vCPU-hours."]}}